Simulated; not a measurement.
{"formula": "Cu2Cr3GeS8", "space_group": "R-3m", "property": "plasma frequency and Fermi velocity", "method": {"name": "r²SCAN", "program": "The DFT code and BoltzTraP2 26.3.1", "known_error": "In our tests on 28 metals, its plasma frequencies missed the measured ones by 13% in the median and were mostly too high, most of all in the magnets Fe and FeSn, at 1.7 and 2.6 times the measured."}, "notes": ["BoltzTraP2 interpolated the bands from 132 irreducible k-points. The sums over the Fermi surface are at 300 K, without spin–orbit coupling. The plasma frequency is Drude's, unscreened. All electrons are taken to have one mean free path λ, which isn't calculated. Correlations that make electrons heavier are left out.", "These are the figures of the magnetic order that is given, and can change much with that order.", "The remaining notes are on the crystal's structure and ground state.", "Without a U, r²SCAN can turn an insulating sulfide or selenide with moments into a metal, as r²SCAN did GaV₄S₈ in our tests, though most such metals had no gap in HSE06 either.", "r²SCAN can give a metal moments that are too large, or that the real one lacks, and can choose the wrong order."], "structure": {"cell": {"a": 6.971, "c": 17.23}, "sites": [["Cu", "6c", 0, 0, 0.3728], ["Cr", "9d", 0.5, 0, 0.5], ["Ge", "3a", 0, 0, 0], ["S", "6c", 0, 0, 0.2417], ["S", "18h", 0.1578, 0.8422, 0.0867]], "relaxed_in": "r²SCAN", "starting_structure": "a guess, made by putting other elements into another crystal's structure, and relaxing or resizing it with learned potentials"}, "values": {"plasma_frequency_eV": 1.45, "rms_fermi_velocity_1e5_m_per_s": 1.98, "resistivity_times_mean_free_path_1e-16_ohm_m2": 49.0, "lowest_plasma_frequency_eV": 0.82, "highest_plasma_frequency_eV": 1.68, "resistivity_times_mean_free_path_along_best_axis_1e-16_ohm_m2": 36.2, "resistivity_times_mean_free_path_along_worst_axis_1e-16_ohm_m2": 167}, "ground_state": {"method": "r²SCAN", "program": "dft", "energy_above_hull_meV_per_atom": 0, "magnetic_order": "antiferromagnetic"}, "notes_on_the_results": {"notes": ["The plasma frequency is 1.68 eV in the ab plane and 0.82 along c, with a root mean square of 1.45. On their own k-mesh, these sums have 0.36 states per eV and atom at the Fermi level.", "The resistivity times λ is 36.2 × 10⁻¹⁶ Ω m² in the ab plane and 167 along c, with a harmonic mean of 49.0."]}, "run_times": {"this_property": ["r²SCAN single point with band energies, 5 runs (28 atoms, 196 k-points, spin-polarised): from 26 s (bands at 28 k-points) to 3.4 min (bands at 320 k-points) on 16 vCPUs (AMD EPYC), summing to 8.4 min.", "BoltzTraP2, band interpolation and Boltzmann transport, 3 runs (28 atoms, 14 bands): from 3 s (58 irreducible k-points) to 4 s (132 irreducible k-points) on 4 vCPUs (AMD EPYC), summing to 11 s.", "Together these used 2.3 vCPU-hours."]}}